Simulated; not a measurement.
{"formula": "Gd3BiSn4O14", "space_group": "R-3m", "property": "refractive index and optical absorption", "method": {"name": "r²SCAN by independent particles, moved to HSE06's gap, without excitons, local fields, phonons or spin–orbit coupling", "program": "dft", "known_error": "We have no test on magnets, and in our tests on 54 other crystals with direct gaps over 1.2 eV, it missed the refractive index measured below the gap by 3% on average."}, "notes": ["In a magnet one shift for all transitions is crude, and those within an ion's own shell, which colour many such crystals, are missing. If p, d or f levels of Bi form a band edge, spin–orbit coupling mixes them, which can brighten a weak or forbidden transition, though not one that parity forbids, and can shrink the spread between polarisations. r²SCAN misplaces the f levels of Gd, so the transitions from or to them are unreliable.", "The remaining notes are on the crystal's structure and ground state.", "r²SCAN can choose the wrong magnetic order, or give one to a crystal that really has none."], "caution": "Some of these results are doubtful; see the notes after them.", "structure": {"cell": {"a": 7.447, "c": 18.151}, "sites": [["Gd", "9d", 0.5, 0, 0.5], ["Bi", "3a", 0, 0, 0], ["Sn", "3b", 0, 0, 0.5], ["Sn", "9e", 0.5, 0, 0], ["O", "6c", 0, 0, 0.1278], ["O", "18h", 0.1382, 0.8618, 0.6959], ["O", "18h", 0.1398, 0.8602, 0.445]], "relaxed_in": "r²SCAN", "starting_structure": "a guess, made by putting other elements into another crystal's structure, and relaxing or resizing it with learned potentials"}, "values": {"refractive_index_at_long_wavelengths": 2.04, "electronic_permittivity": 4.18, "refractive_index_at_589_nm": 2.09, "refractive_index_at_589_nm_by_polarisation": {"across c": 2.09, "along c": 2.08}, "birefringence_at_long_wavelengths": 0.011, "birefringence_at_589_nm": 0.013, "abbe_number": 34, "onset_of_direct_absorption_at_1_per_μm_eV": 5.31, "onset_above_band_gap_eV": 0.8, "onset_of_direct_absorption_at_10_per_μm_eV": 5.42, "direct_absorption_at_589_nm_per_μm": 0, "efficiency_of_an_ideal_solar_cell_0.5_μm_thick_by_direct_absorption_percent": 0.0}, "ground_state": {"method": "r²SCAN", "program": "dft", "energy_above_hull_meV_per_atom": 4, "magnetic_order": "ferrimagnetic", "kind_of_order_is_decided_in_this_method": false}, "notes_on_the_results": {"notes": ["Every transition is moved up by 0.93 eV, which makes the least direct gap 4.79 eV, as in HSE06. The band gap in HSE06 is 4.51 eV, and without phonons nothing is absorbed between the two.", "The transition across r²SCAN's least direct gap, at Γ, is forbidden or nearly so: its Kane energy 2|p|²/m is under 0.01 eV. The first transition at that point whose mean Kane energy is 1 eV or more lies 0.53 eV higher.", "Direct absorption that is under 1 per μm, but can still matter in a thick piece, begins at the least direct gap of 4.79 eV.", "Some polarisation reaches 1 per μm at 5.28 eV, and at 5.38 eV all of them do, a spread of 0.11 eV. By axis, it is first reached at 5.29 eV across c and 5.38 eV along c.", "Up to 12 eV, the mean ε₂, smoothed by 0.1 eV, has peaks of 2.8 at 5.6 eV, 4.9 at 6.9 eV and 5.4 at 7.8 eV.", "The order of its spins splits polarisations that the given structure makes alike, so the spread of the onsets is unsure, and the birefringence may owe something to that order.", "The onsets share the error of HSE06's gap. In our tests on crystals other than halides to which it gave 4 to 6 eV, HSE06 missed 14 measured band gaps by 0.4 eV on average, nearly always too narrow, and 28 edges of absorption by as much, either way.", "The remaining notes are on the crystal's structure and ground state.", "The magnetic order is undecided, since the lowest states are too close to rank with confidence.", "The gap depends on the order: in r²SCAN and on the same k-points, another state, with opposed spins and no net moment, has a gap that is 0.05 eV wider.", "Without spin–orbit coupling, a wide gap in r²SCAN of an oxide of Bi is typically within about 10% of the measured edge of absorption."]}, "run_times": {"this_property": ["HSE06 single point with band energies (22 atoms, 16 k-points, bands at 5 k-points, spin-polarised): 1.7 min on 16 vCPUs (Intel Xeon).", "r²SCAN single point with independent-particle optics (22 atoms, 128 k-points, 208 bands, k·p interpolation between the k-points, spin-polarised): 98 s on 16 vCPUs (Intel Xeon).", "r²SCAN single point with independent-particle optics (22 atoms, 128 k-points, 1 k-point for the optics, 74 empty bands, spin-polarised): 86 s on 16 vCPUs (Intel Xeon).", "Together these used 76 vCPU-minutes."]}}